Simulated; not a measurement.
{"subject": "Diffusion of S in place of Al, with one Al vacancy, along the Σ5 (210)[001] symmetric tilt boundary of Al3Sc (L12)", "series": ["Vacancies, alone or with a guest, diffusing along the Σ5 (210)[001] symmetric tilt boundary of Al3Sc (L12), in which the moving element changes", "Diffusion of S in place of Al, with one Al vacancy, along grain boundaries of Al3Sc (L12), in which the boundary changes"], "method": "Plane-wave PAW r²SCAN, at a cutoff of 330 eV, with no spin–orbit coupling, zero-point energy, tunnelling or entropy. The periodic cell has 168 sites and one defect, 9.1 Å from its images. Its size is fixed, as are the atoms at its second boundary, 13.2 Å away. The perfect crystal's cell has 108 sites, and meshes that are about as dense. A learned potential proposed the defect's forms and the hops between them, some of several atoms at once, within about 4.5 Å of the boundary. An optimiser of ours then relaxed on r²SCAN's forces the forms that might be lowest, and the forms and saddles of the lowest routes, aiming at 0.03 eV/Å, on 3 k-points and with a Gaussian smearing of 0.25 eV. Those runs had no spin. It passed by those of the host's hops that the potential, corrected by the case's DFT results, put about 0.3 eV or more under their route's top. Hops in which atoms pass from site to site in a ring round the cell, or that take an antisite about half its width from the rest of the defect, were left out. Each relaxed hop was traced from end to end, in steps that move no atom by more than about 1 Å, so a short one may have no points but its ends and its top. No frequencies were calculated. Each energy is a single point on 18 k-points, with a search for lower electronic states, extrapolated from a smearing of 0.15 eV. There the program solves a few k-points and interpolates to the rest, and the search's trials take a coarser mesh. The other methods are such single points on r²SCAN's deciding structures, on 18 k-points, scaled to their own volume of Al3Sc: PBEsol (300 eV, lengths × 0.9961) and RPBE (300 eV, lengths × 1.0128). Lengths, charges and moments are r²SCAN's. A route is a chain of hops that carries S on without end, at least partly along the named direction, and its migration barrier is its highest point over that defect's lowest form. A guest and its vacancy or extra atom travel together, within about half the cell's width, so routes on which they part are left out. Of the host's atoms only Al was sent from site to site, so forms and routes with antisites weren't sought, though any that turned up count. They could raise or lower the barrier. Each migration barrier counts from the lowest state in its own cell, so where the boundary binds the mover it can have a higher one than the crystal and still carry more.", "known_errors": "In random cases without a gap, a second search, twice as hard and on another potential, changed the easiest direction's value by 0.03 eV on average (2% of the mean value), and by over 0.1 eV in 4 of 32, and the other direction's by 0.02 eV on average (1% of the mean value), and by over 0.1 eV in 3 of 32. In tests, mostly of metals' grain boundaries, a new search in a cell of about twice the area changed the easiest direction's value by 0.15 eV on average (8% of the mean value), and by over 0.1 eV in 7 of 12, and the other direction's by 0.13 eV on average (6% of the mean value), and by over 0.1 eV in 3 of 11. One ordered boundary or interface at 0 K isn't a real one, which is more disordered and has many routes. ", "lab_check": "Too few measurements could be compared to pass or fail our migration barriers in conducting compounds. The mean error of r²SCAN was 1.56 eV for 3 loosely measured activation energies of guests in films of TiN (205% of their size, with all of ours too high). Such measurements disagree widely, and a film may have open gaps between its grains.", "clean_boundary": {"method": "r²SCAN", "crystal": "L12", "sigma": 5, "disorientation_deg": 36.87, "energy_J_m2": 0.9, "excess_volume_A": 0.41, "work_of_separation_J_m2": 2.28, "roomiest_hole_radius_A": 2.34, "roomiest_hole_radius_in_the_bulk_A": 2.04, "repeat_in_coincidence_cells": 1, "found_by": "A search of 1,721 trials on interatomic potentials, ranked by the learned PET-MAD, varied the grains' slide, the boundary's number of atoms and its repeat, at the crystal's composition. r²SCAN relaxed the lowest candidates, and this is the lowest of those that ended soundly, or the simplest that ties with it. Another form lies within 3% of its energy."}, "in_the_perfect_crystal": [{"defect": "S in place of Al, with one Al vacancy", "searched": {"PET-MAD": {"starts": 32, "forms": 14, "paths": 42}, "r²SCAN": {"forms": 3, "paths": 3}}, "forms": [{"form": "A", "S": {"neighbours_A": {"Al": [2.57, 2.58, 2.65], "Sc": [2.76, 2.77, 2.85, 2.86]}, "next_atom_beyond_those_A": 3.38, "Voronoi_volume_A3": 18.8, "from_the_nearest_Al_site_A": 0.59, "Bader_charge_e": -1.63}, "emptiest_Al_site_before_it_was_emptied": {"neighbours_A": {"Sc": [2.89, 2.89, 2.89, 2.89], "Al": [2.89, 2.89, 2.89, 2.89, 2.89, 2.89, 2.89, 2.89]}, "next_atom_beyond_those_A": 4.09, "Voronoi_volume_A3": 17.1}, "nearest_atom_to_that_site_now_A": 2.47, "S_to_that_A": 2.47, "over_the_lowest_form_eV": {"r²SCAN": 0.0}}, {"form": "B", "S": {"neighbours_A": {"Al": [2.64, 2.64, 2.64, 2.65], "Sc": [2.78, 2.78, 2.83, 2.83]}, "next_atom_beyond_those_A": 3.35, "Voronoi_volume_A3": 16.9, "from_the_nearest_Al_site_A": 0.52, "Bader_charge_e": -1.7}, "emptiest_Al_site_before_it_was_emptied": {"neighbours_A": {"Sc": [2.89, 2.89, 2.89, 2.89], "Al": [2.89, 2.89, 2.89, 2.89, 2.89, 2.89, 2.89, 2.89]}, "next_atom_beyond_those_A": 4.09, "Voronoi_volume_A3": 17.1}, "nearest_atom_to_that_site_now_A": 2.85, "S_to_that_A": 4.1, "over_the_lowest_form_eV": {"r²SCAN": 0.64}}], "main_hops": [{"hop": 1, "between_forms": ["A", "A"], "atoms_that_move_A": [["S", 2.0]], "S_at_the_top": {"neighbours_A": {"Al": [2.43, 2.43], "Sc": [2.55, 2.56]}, "next_atom_beyond_those_A": 3.06, "Voronoi_volume_A3": 20.6, "Bader_charge_e": -1.56}, "top_over_its_two_ends_eV": {"r²SCAN": [0.39, 0.39]}, "top_over_the_lowest_form_eV": {"r²SCAN": 0.39}}, {"hop": 2, "between_forms": ["A", "B"], "atoms_that_move_A": [["Al", 2.94]], "Al_at_the_top": {"neighbours_A": {"Al": [2.51, 2.51, 2.78, 2.88], "Sc": [2.82, 2.82]}, "next_atom_beyond_those_A": 3.49, "Voronoi_volume_A3": 21.2, "Bader_charge_e": -0.81}, "top_over_its_two_ends_eV": {"r²SCAN": [1.4, 0.77]}, "top_over_the_lowest_form_eV": {"r²SCAN": 1.4}}], "lowest_route_in_any_direction": {"hops_in_a_repeat": 7, "repeat_A": 4.09, "highest_hop": 2, "migration_barrier_eV": {"r²SCAN": 1.4, "PBEsol": 1.35, "RPBE": 1.23}}}], "at_the_boundary": [{"defect": "S in place of Al, with one Al vacancy", "searched": {"PET-MAD": {"starts": 131, "forms": 118, "paths": 282}, "r²SCAN": {"forms": 11, "paths": 10, "further_tops_looked_at": 7}}, "forms": [{"form": "A", "S": {"height_A": 0.98, "neighbours_A": {"Al": [2.3], "Sc": [2.67, 2.67, 2.73, 2.73]}, "next_atom_beyond_those_A": 3.38, "Voronoi_volume_A3": 20.3, "from_the_nearest_Al_site_A": 0.91}, "emptiest_Al_site_before_it_was_emptied": {"height_A": 0.22, "neighbours_A": {"Al": [2.56, 2.6, 2.69, 2.76, 2.76, 2.86], "Sc": [3.07, 3.07, 3.31, 3.31]}, "next_atom_beyond_those_A": 3.94, "Voronoi_volume_A3": 18.8}, "nearest_atom_to_that_site_now_A": 1.71, "S_to_that_A": 1.71, "over_the_lowest_form_eV": {"r²SCAN": 0.0}}, {"form": "B", "S": {"height_A": 0.9, "neighbours_A": {"Al": [2.39, 3.06, 3.07], "Sc": [2.66, 2.67, 2.8, 2.81]}, "next_atom_beyond_those_A": 3.18, "Voronoi_volume_A3": 18.9, "from_the_nearest_Al_site_A": 0.37}, "emptiest_Al_site_before_it_was_emptied": {"height_A": 0.22, "neighbours_A": {"Al": [2.56, 2.6, 2.69, 2.76, 2.76, 2.86], "Sc": [3.07, 3.07, 3.31, 3.31]}, "next_atom_beyond_those_A": 3.94, "Voronoi_volume_A3": 18.8}, "nearest_atom_to_that_site_now_A": 2.21, "S_to_that_A": 2.66, "over_the_lowest_form_eV": {"r²SCAN": 0.74}}, {"form": "C", "S": {"height_A": 1.74, "neighbours_A": {"Al": [2.28, 3.02], "Sc": [2.65, 2.65, 2.78, 2.78]}, "next_atom_beyond_those_A": 3.15, "Voronoi_volume_A3": 17.4, "from_the_nearest_Al_site_A": 0.52}, "emptiest_Al_site_before_it_was_emptied": {"height_A": 1.26, "neighbours_A": {"Al": [2.56, 2.69, 2.75, 2.77, 2.77, 3.07], "Sc": [2.85, 2.85, 2.96, 2.96]}, "next_atom_beyond_those_A": 3.89, "Voronoi_volume_A3": 17.1}, "nearest_atom_to_that_site_now_A": 2.23, "S_to_that_A": 3.48, "over_the_lowest_form_eV": {"r²SCAN": 0.76}}, {"form": "D", "S": {"height_A": 1.03, "neighbours_A": {"Al": [2.26, 2.89, 2.95], "Sc": [2.68, 2.7, 2.7, 2.71]}, "next_atom_beyond_those_A": 3.16, "Voronoi_volume_A3": 16.8, "from_the_nearest_Al_site_A": 0.49}, "emptiest_Al_site_before_it_was_emptied": {"height_A": 1.26, "neighbours_A": {"Al": [2.56, 2.69, 2.75, 2.77, 2.77, 3.07], "Sc": [2.85, 2.85, 2.96, 2.96]}, "next_atom_beyond_those_A": 3.89, "Voronoi_volume_A3": 17.1}, "nearest_atom_to_that_site_now_A": 2.32, "S_to_that_A": 4.1, "over_the_lowest_form_eV": {"r²SCAN": 0.77}}, {"form": "E", "S": {"height_A": 1.05, "neighbours_A": {"Al": [2.26, 2.77, 3.03], "Sc": [2.68, 2.69, 2.71, 2.71]}, "next_atom_beyond_those_A": 3.17, "Voronoi_volume_A3": 16.8, "from_the_nearest_Al_site_A": 0.53}, "emptiest_Al_site_before_it_was_emptied": {"height_A": 2.25, "neighbours_A": {"Al": [2.6, 2.72, 2.72, 2.74, 2.75, 3.07], "Sc": [2.88, 2.88, 2.92, 2.92]}, "next_atom_beyond_those_A": 3.82, "Voronoi_volume_A3": 17.2}, "nearest_atom_to_that_site_now_A": 2.48, "S_to_that_A": 3.94, "over_the_lowest_form_eV": {"r²SCAN": 1.17}}], "main_hops": [{"hop": 1, "between_forms": ["D", "D"], "atoms_that_move_A": [["S", 4.06]], "S_at_the_top": {"height_A": 1.02, "neighbours_A": {"Al": [2.31, 2.61], "Sc": [2.35, 2.35]}, "next_atom_beyond_those_A": 3.19, "Voronoi_volume_A3": 19.4}, "top_over_its_two_ends_eV": {"r²SCAN": [0.64, 0.64]}, "top_over_the_lowest_form_eV": {"r²SCAN": 1.42}}, {"hop": 2, "between_forms": ["one that isn't listed", "B"], "atoms_that_move_A": [["Al", 2.55], ["Al", 1.19]], "Al_at_the_top": {"height_A": 0.81, "neighbours_A": {"S": [2.55], "Al": [2.73, 2.75, 3.19, 3.2, 3.21], "Sc": [2.89, 2.9]}, "next_atom_beyond_those_A": 3.61, "Voronoi_volume_A3": 21.3}, "top_over_the_lowest_form_eV": {"r²SCAN": 1.42}}, {"hop": 3, "between_forms": ["A", "one that isn't listed"], "atoms_that_move_A": [["Al", 2.77], ["Al", 2.67]], "Al_at_the_top": {"height_A": 0.98, "neighbours_A": {"Al": [2.54, 2.59, 2.67, 3.17], "Sc": [2.87, 3.02]}, "next_atom_beyond_those_A": 3.3, "Voronoi_volume_A3": 21.0}, "top_over_the_lowest_form_eV": {"r²SCAN": 1.44}}, {"hop": 4, "between_forms": ["E", "C"], "atoms_that_move_A": [["S", 3.57]], "S_at_the_top": {"height_A": 0.03, "neighbours_A": {"Al": [2.31, 2.47], "Sc": [2.48, 2.49]}, "next_atom_beyond_those_A": 3.15, "Voronoi_volume_A3": 19.6}, "top_over_its_two_ends_eV": {"r²SCAN": [0.3, 0.72]}, "top_over_the_lowest_form_eV": {"r²SCAN": 1.48}}, {"hop": 5, "between_forms": ["B", "E"], "atoms_that_move_A": [["Al", 2.35]], "Al_at_the_top": {"height_A": 0.9, "neighbours_A": {"Al": [2.5], "Sc": [2.9, 2.9, 3.16, 3.16], "S": [3.07]}, "next_atom_beyond_those_A": 3.46, "Voronoi_volume_A3": 23.7}, "top_over_its_two_ends_eV": {"r²SCAN": [0.79, 0.35]}, "top_over_the_lowest_form_eV": {"r²SCAN": 1.53}}], "lowest_route_along_[001]": {"hops_in_a_repeat": 5, "repeat_A": {"[001]": 4.09, "[1-20]": 0.0}, "highest_hop": 3, "migration_barrier_eV": {"r²SCAN": 1.44, "PBEsol": 1.36, "RPBE": 1.21}}, "lowest_route_along_[1-20]": {"hops_in_a_repeat": 22, "repeat_A": {"[001]": 0.0, "[1-20]": 9.14}, "highest_hop": 5, "migration_barrier_eV": {"r²SCAN": 1.53, "PBEsol": 1.52, "RPBE": 1.32}}}], "result": {"in the perfect crystal": {"migration_barrier_eV": {"r²SCAN": 1.4, "PBEsol": 1.35, "RPBE": 1.23}}, "along [001]": {"migration_barrier_eV": {"r²SCAN": 1.44, "PBEsol": 1.36, "RPBE": 1.21}}, "along [1-20]": {"migration_barrier_eV": {"r²SCAN": 1.53, "PBEsol": 1.52, "RPBE": 1.32}}, "segregation_energy_eV_negative_if_bound": {"r²SCAN": -2.35, "PBEsol": -2.21, "RPBE": -2.06}, "easiest_top_over_the_lowest_state_in_the_perfect_crystal_eV": {"r²SCAN": -0.9, "PBEsol": -0.85, "RPBE": -0.85}, "easiest_direction_less_the_perfect_crystal_eV": {"r²SCAN": 0.04, "PBEsol": 0.01, "RPBE": -0.02}, "agreement": "In r²SCAN, PBEsol and RPBE the difference is within 0.05 eV of zero.", "with_the_segregation_energy_counted": {"about": "That difference plus the segregation energy is the change in the activation energy of the flux that this defect carries, while it's dilute and in equilibrium with the perfect crystal. A strongly bound one soon fills its sites, and then gains less. Another defect may carry more.", "easiest_direction_less_the_perfect_crystal_eV": {"r²SCAN": -2.3, "PBEsol": -2.2, "RPBE": -2.08}, "agreement": "The methods agree on the sign. In r²SCAN, PBEsol and RPBE that flux has a lower activation energy along the boundary. They span 0.22 eV, or 10% of the largest."}, "log10_rates": {"about": "The common logarithm of (kT/h) exp(−E/kT), per second, with that migration barrier as E. The prefactor is assumed, and entropies and correlation are left out, so it may be off by a few powers of ten. It's for a defect that is already there.", "at_100_C": {"easiest direction": {"r²SCAN": -6.6, "PBEsol": -5.5, "RPBE": -3.5, "spread": 3.1}, "perfect crystal": {"r²SCAN": -6.0, "PBEsol": -5.3, "RPBE": -3.7, "spread": 2.3}}, "at_400_C": {"easiest direction": {"r²SCAN": 2.4, "PBEsol": 3.0, "RPBE": 4.1, "spread": 1.7}, "perfect crystal": {"r²SCAN": 2.7, "PBEsol": 3.0, "RPBE": 3.9, "spread": 1.2}}}}, "structures": {"of": "S in place of Al, with one Al vacancy, at the boundary, relaxed in r²SCAN", "cell_A": [[12.2598, 0.0, 0.0], [0.0, 9.1379, 0.0], [0.0, 0.0, 26.415]], "boundary_at_z_A": 13.21, "symbols": "Sc Sc Sc Sc Sc Sc Al Al Al Al Al Al Al Al Al Al Al Al Al Al Al Al Al Al Sc Sc Sc Sc Sc Sc Sc Sc Sc Sc Sc Sc Sc Sc Sc Sc Sc Sc Sc Sc Sc Sc Sc Sc Sc Sc Sc Sc Sc Sc Sc Sc Sc Sc Sc Sc Al Al Al Al Al Al Al Al Al Al Al Al Al Al Al Al Al Al Al Al Al Al Al Al Al Al Al Al Al Al Al Al Al Al Al Al Al Al Al Al Al Al Al Al Al Al Al Al Al Al Al Al Al Al Al Al Al Al Al Al Al Al Al Al Al Al Al Al Al Al Al Al Al Al Al Al Al Al Al Al Al Al Al Al Al Al Al Al Al Al Al Al Al Al Al Al Al Al Al Al Al Al Al Al Al Al S", "lowest_form_A": [[0.0, 8.48, 0.87], [0.0, 3.91, 25.54], [4.09, 8.48, 0.87], [4.09, 3.91, 25.54], [8.17, 8.48, 0.87], [8.17, 3.91, 25.54], [2.04, 1.54, 0.22], [2.04, 4.02, 1.26], [0.0, 2.27, 1.93], [0.0, 6.84, 24.49], [2.04, 8.59, 25.15], [2.04, 6.11, 26.2], [6.13, 1.54, 0.22], [6.13, 4.02, 1.26], [4.09, 2.27, 1.93], [4.09, 6.84, 24.49], [6.13, 8.59, 25.15], [6.13, 6.11, 26.2], [10.22, 1.54, 0.22], [10.22, 4.02, 1.26], [8.17, 2.27, 1.93], [8.17, 6.84, 24.49], [10.22, 8.59, 25.15], [10.22, 6.11, 26.2], [0.0, 5.04, 2.99], [0.0, 1.41, 4.76], [0.01, 6.89, 6.64], [0.01, 3.24, 8.5], [0.1, 8.74, 10.39], [-0.11, 5.12, 12.32], [0.13, 0.63, 13.93], [0.06, 4.11, 16.06], [0.01, 7.73, 17.94], [0.01, 2.27, 19.78], [-0.0, 5.94, 21.65], [0.0, 0.45, 23.42], [4.08, 5.04, 2.99], [4.08, 1.41, 4.76], [4.07, 6.89, 6.64], [4.08, 3.24, 8.5], [3.98, 8.74, 10.39], [4.2, 5.12, 12.32], [3.96, 0.63, 13.93], [4.03, 4.11, 16.06], [4.08, 7.73, 17.93], [4.08, 2.27, 19.78], [4.09, 5.94, 21.65], [4.09, 0.45, 23.42], [8.17, 5.04, 2.98], [8.17, 1.4, 4.77], [8.17, 6.88, 6.63], [8.17, 3.22, 8.47], [8.17, 8.7, 10.26], [8.17, 5.28, 12.32], [8.17, 0.66, 14.06], [8.17, 4.09, 16.14], [8.17, 7.74, 17.93], [8.17, 2.27, 19.77], [8.17, 5.94, 21.64], [8.17, 0.45, 23.42], [2.04, 6.93, 2.26], [2.04, 0.47, 2.87], [0.0, 7.81, 3.85], [2.04, 3.22, 3.89], [2.04, 5.96, 4.84], [2.04, 8.72, 5.7], [0.0, 4.14, 5.73], [2.04, 2.31, 6.64], [0.01, 0.49, 7.55], [2.04, 5.06, 7.58], [2.04, 7.81, 8.49], [2.04, 1.44, 9.34], [0.06, 5.98, 9.46], [2.04, 4.11, 10.4], [2.04, 6.71, 11.34], [-0.02, 2.36, 11.31], [2.04, 3.05, 13.06], [2.04, 5.43, 14.21], [-0.01, 6.89, 15.08], [2.04, 2.11, 15.45], [2.04, 8.61, 16.0], [0.0, 1.32, 16.99], [2.04, 5.93, 17.02], [2.04, 3.2, 17.96], [2.04, 0.44, 18.81], [0.01, 5.0, 18.86], [2.04, 6.83, 19.78], [0.0, 8.67, 20.68], [2.04, 4.11, 20.74], [2.04, 1.35, 21.58], [2.04, 7.76, 22.52], [0.0, 3.22, 22.57], [2.04, 5.02, 23.54], [2.04, 2.35, 24.15], [6.13, 6.93, 2.26], [6.13, 0.47, 2.87], [4.08, 7.81, 3.85], [6.13, 3.22, 3.9], [6.13, 5.95, 4.83], [6.12, 8.71, 5.68], [4.08, 4.14, 5.73], [6.12, 2.31, 6.63], [4.08, 0.49, 7.55], [6.12, 5.06, 7.58], [6.1, 7.82, 8.44], [6.12, 1.4, 9.35], [4.03, 5.99, 9.46], [6.14, 4.12, 10.35], [6.11, 6.81, 10.95], [4.1, 2.37, 11.31], [6.12, 0.6, 11.96], [6.2, 3.06, 13.0], [6.1, 7.62, 13.4], [6.15, 5.15, 14.46], [4.09, 6.89, 15.08], [6.1, 2.18, 15.42], [6.12, 8.67, 16.04], [4.09, 1.32, 16.99], [6.11, 5.92, 17.05], [6.11, 3.2, 17.96], [6.13, 0.44, 18.82], [4.08, 5.0, 18.86], [6.12, 6.84, 19.78], [4.08, 8.67, 20.68], [6.13, 4.1, 20.73], [6.13, 1.35, 21.58], [6.13, 7.76, 22.52], [4.08, 3.22, 22.57], [6.13, 5.02, 23.54], [6.13, 2.35, 24.15], [10.22, 6.93, 2.27], [10.22, 0.47, 2.87], [8.17, 7.81, 3.84], [10.21, 3.21, 3.9], [10.22, 5.95, 4.83], [10.22, 8.71, 5.68], [8.17, 4.14, 5.72], [10.22, 2.31, 6.63], [8.17, 0.48, 7.54], [10.22, 5.06, 7.58], [10.24, 7.82, 8.44], [10.23, 1.4, 9.35], [8.17, 5.95, 9.38], [10.2, 4.12, 10.35], [10.23, 6.81, 10.95], [8.17, 2.32, 11.26], [10.23, 0.6, 11.96], [10.14, 3.06, 13.0], [10.25, 7.62, 13.4], [10.2, 5.15, 14.46], [8.17, 6.87, 15.12], [10.24, 2.18, 15.42], [10.24, 8.67, 16.04], [8.17, 1.33, 17.0], [10.24, 5.92, 17.05], [10.24, 3.2, 17.97], [10.22, 0.44, 18.82], [8.17, 5.01, 18.88], [10.22, 6.84, 19.78], [8.17, 8.67, 20.68], [10.22, 4.1, 20.73], [10.22, 1.35, 21.58], [10.21, 7.76, 22.52], [8.17, 3.22, 22.57], [10.21, 5.02, 23.54], [10.22, 2.35, 24.15], [2.04, -0.31, 12.23]], "top_of_the_easiest_route_A": [[0.0, 8.48, 0.87], [0.0, 3.91, 25.54], [4.09, 8.48, 0.87], [4.09, 3.91, 25.54], [8.17, 8.48, 0.87], [8.17, 3.91, 25.54], [2.04, 1.54, 0.22], [2.04, 4.02, 1.26], [0.0, 2.27, 1.93], [0.0, 6.84, 24.49], [2.04, 8.59, 25.15], [2.04, 6.11, 26.2], [6.13, 1.54, 0.22], [6.13, 4.02, 1.26], [4.09, 2.27, 1.93], [4.09, 6.84, 24.49], [6.13, 8.59, 25.15], [6.13, 6.11, 26.2], [10.22, 1.54, 0.22], [10.22, 4.02, 1.26], [8.17, 2.27, 1.93], [8.17, 6.84, 24.49], [10.22, 8.59, 25.15], [10.22, 6.11, 26.2], [-0.0, 5.03, 2.99], [-0.01, 1.39, 4.76], [-0.0, 6.87, 6.62], [-0.01, 3.2, 8.45], [0.07, 8.71, 10.31], [-0.01, 5.15, 12.33], [0.11, 0.64, 13.96], [-0.03, 4.12, 16.22], [0.01, 7.75, 17.94], [0.01, 2.3, 19.79], [0.0, 5.96, 21.66], [0.0, 0.46, 23.43], [4.09, 5.03, 2.99], [4.09, 1.39, 4.76], [4.08, 6.86, 6.64], [4.09, 3.2, 8.48], [3.98, 8.71, 10.36], [4.0, 5.02, 12.32], [3.9, 0.85, 13.94], [4.13, 4.15, 16.09], [4.1, 7.77, 17.92], [4.09, 2.3, 19.77], [4.1, 5.96, 21.64], [4.09, 0.46, 23.43], [8.17, 5.03, 2.98], [8.16, 1.38, 4.77], [8.16, 6.86, 6.65], [8.15, 3.19, 8.5], [8.15, 8.65, 10.31], [8.26, 5.12, 12.29], [8.25, 0.74, 14.06], [8.18, 4.12, 16.11], [8.18, 7.77, 17.91], [8.17, 2.29, 19.78], [8.17, 5.96, 21.65], [8.17, 0.46, 23.43], [2.04, 6.92, 2.26], [2.04, 0.46, 2.87], [-0.0, 7.8, 3.84], [2.04, 3.2, 3.89], [2.04, 5.94, 4.83], [2.04, 8.7, 5.68], [-0.01, 4.12, 5.72], [2.04, 2.28, 6.62], [-0.01, 0.47, 7.52], [2.05, 5.05, 7.58], [2.04, 7.8, 8.44], [2.04, 1.41, 9.3], [0.0, 5.94, 9.39], [2.02, 4.07, 10.32], [2.04, 6.68, 11.01], [-0.07, 2.35, 11.23], [1.97, 2.91, 12.89], [2.0, 4.93, 14.48], [0.03, 6.84, 15.12], [2.0, 2.28, 15.42], [2.06, 8.7, 16.05], [0.02, 1.33, 17.01], [2.06, 5.96, 17.03], [2.06, 3.24, 17.99], [2.05, 0.46, 18.84], [0.01, 5.04, 18.91], [2.06, 6.86, 19.78], [0.01, 8.69, 20.69], [2.05, 4.13, 20.74], [2.05, 1.37, 21.58], [2.05, 7.78, 22.52], [0.0, 3.23, 22.57], [2.05, 5.03, 23.54], [2.05, 2.35, 24.15], [6.13, 6.93, 2.26], [6.13, 0.46, 2.87], [4.08, 7.8, 3.84], [6.13, 3.2, 3.9], [6.13, 5.94, 4.83], [6.12, 8.69, 5.69], [4.08, 4.12, 5.73], [6.12, 2.28, 6.64], [4.09, 0.47, 7.54], [6.12, 5.02, 7.57], [6.1, 7.76, 8.51], [6.12, 1.36, 9.41], [4.13, 5.95, 9.45], [6.12, 4.12, 10.39], [6.07, 6.83, 11.32], [4.14, 2.31, 11.25], [6.09, 0.33, 12.12], [6.17, 2.97, 12.99], [4.78, 7.26, 14.19], [6.2, 5.16, 14.31], [2.26, 7.34, 13.63], [6.13, 2.21, 15.44], [6.14, 8.71, 15.99], [4.07, 1.35, 16.97], [6.15, 5.99, 16.97], [6.14, 3.24, 17.97], [6.13, 0.47, 18.81], [4.1, 5.05, 18.85], [6.14, 6.87, 19.77], [4.09, 8.69, 20.68], [6.14, 4.13, 20.74], [6.13, 1.37, 21.58], [6.13, 7.78, 22.51], [4.09, 3.23, 22.57], [6.13, 5.03, 23.54], [6.13, 2.36, 24.15], [10.22, 6.92, 2.26], [10.21, 0.46, 2.87], [8.17, 7.79, 3.85], [10.21, 3.2, 3.89], [10.2, 5.93, 4.83], [10.21, 8.69, 5.68], [8.16, 4.12, 5.73], [10.2, 2.29, 6.62], [8.15, 0.46, 7.55], [10.2, 5.03, 7.58], [10.22, 7.78, 8.43], [10.21, 1.36, 9.33], [8.11, 5.93, 9.44], [10.21, 4.08, 10.35], [10.24, 6.77, 10.95], [8.15, 2.25, 11.29], [10.24, 0.57, 11.94], [10.19, 3.03, 13.0], [10.23, 7.6, 13.41], [10.24, 5.14, 14.46], [8.15, 6.9, 15.06], [10.27, 2.21, 15.45], [10.26, 8.68, 16.04], [8.19, 1.36, 17.0], [10.2, 5.96, 17.06], [10.21, 3.22, 18.01], [10.23, 0.46, 18.83], [8.16, 5.04, 18.87], [10.22, 6.86, 19.79], [8.18, 8.69, 20.68], [10.21, 4.12, 20.75], [10.22, 1.36, 21.58], [10.22, 7.78, 22.52], [8.17, 3.23, 22.57], [10.21, 5.03, 23.54], [10.22, 2.36, 24.15], [1.98, -0.11, 12.14]]}, "run_times": ["search for forms and paths on the learned potential PET-MAD (167 atoms): 2,185 s on 16 vCPUs (Intel Xeon).", "r²SCAN relaxations of forms, paths and saddles in the DFT code, 24 runs (107 to 167 atoms): 106 to 1,231 s each on 8 vCPUs (AMD EPYC, Intel Xeon).", "search for forms and paths on the learned potential PET-MAD, 9 runs (107 to 167 atoms): 2 to 574 s each on 8 vCPUs (AMD EPYC, Intel Xeon).", "r²SCAN single point, with a search for lower electronic states, in the DFT code, 10 runs (167 atoms): 23 to 48 s each on one H100.", "PBEsol stresses of the perfect crystal, for its lattice, in the DFT code (4 atoms): 5 s on 16 vCPUs (AMD EPYC).", "PBEsol single point, with a search for lower electronic states, in the DFT code, 5 runs (167 atoms): 17 to 20 s each on one H100.", "RPBE stresses of the perfect crystal, for its lattice, in the DFT code (4 atoms): 5 s on 16 vCPUs (AMD EPYC).", "RPBE single point, with a search for lower electronic states, in the DFT code, 5 runs (167 atoms): 17 to 29 s each on one H100.", "r²SCAN single point, with a search for lower electronic states, in the DFT code (168 atoms): 498 s on 16 vCPUs (AMD EPYC).", "PBEsol single point, with a search for lower electronic states, in the DFT code (168 atoms): 15 s on one H200.", "RPBE single point, with a search for lower electronic states, in the DFT code (168 atoms): 15 s on one H200.", "r²SCAN single point, with a search for lower electronic states, in the DFT code, 5 runs (107 to 108 atoms): 149 to 253 s each on 8 vCPUs (AMD EPYC, Intel Xeon).", "PBEsol single point, with a search for lower electronic states, in the DFT code, 3 runs (107 to 108 atoms): 53 to 89 s each on 8 vCPUs (AMD EPYC).", "RPBE single point, with a search for lower electronic states, in the DFT code, 3 runs (107 to 108 atoms): 56 to 95 s each on 8 vCPUs (AMD EPYC)."]}